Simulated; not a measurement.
{"series": "Thermal ALD on Ru(10-15) with O3 and then H2", "what_changes": "the metal's precursor", "about": "These values are gathered from the members' own records, and the series may have further members that aren't given here. A pair of members is compared in the methods that have both. The methods disagree on it if two put it in opposite orders, each by more than any stated margin, and it's otherwise too close to tell if one is within that margin. Signs are counted likewise. A percentage is null where the mean size is within the margin. Agreement between methods doesn't show that they're right.", "quantities": [{"quantity": "the lowest temperature at which the film grows, limited or not, in K", "methods_and_checks": ["Our own mean-field simulations of thermal ALD on one face of the film, every 25 °C from 50 to 650 °C, with rate constants from plane-wave DFT: rev-vdW-DF2's structures and vibrations, and each functional's single points. The model has only the film's own surface and buries free carbon only where a quantity says so, so it can miss the decomposition that ends a real window. It assumes that by-products never return, so that an uphill cycle can run, that a dose of Si or B limits itself, and that just one layer of a compound film can react in a cycle, and mixes freely. It also assumes that H and a co-reactant's own species don't crowd the precursor's, though in DFT's layers they do. Many windows rest on that, so a note gives rev-vdW-DF2's value with shared crowding where it differs. Each cycle has its own list of steps, whose choice can change a carbon-bearing precursor's growth hundreds of times, and decide whether there is any. A full layer can jam, since a step's products need their whole size in it, which can give a false lack of growth. Growth can be very sensitive to those sizes: making one residue 7% smaller cut one cycle's a hundredfold, and giving fragments that differ only in H their own sizes, in place of one, moved some onsets by over 200 K, in several functionals alike. Growth counts as the film's where it's near its composition, the precursor doesn't go on depositing with its residues, and no one foreign solid stays favoured, with over one atom a nm² of its foreign elements on the face, through all the doses (in unlimited growth, the precursor's) of the last cycle, or of most of the last ones where they swing. One usually is after some dose, so a real film may be impure. Growth doesn't count as self-limited where a longer dose of the precursor, or of a co-reactant with Al or Zn, was found to raise the deposit steeply, to several layers. All four functionals put every checked deposition from a halide, a carbonyl or RuO4 too far uphill, by about half of its enthalpy's mean size, so a lack of growth, or etching, may be false even where they agree. This model missed our pass mark against published processes (70% of each outcome right, and temperatures within 50 K, better than guessing their median and 75% in order). So did an earlier version, whose cases guided its changes. It ran at its own doses, on flat faces, and is fitted to no case, but wasn't built blind to any. Growth counted, self-limited or not, at any temperature that the paper tried, unless one foreign solid stayed favoured. The figures are rev-vdW-DF2's. Its new cases are too few for a pass. Of 6 processes that grew the metal, it grew it in 3, but all of those are just old cases with one more dose. In 6 that grew an oxide or a nitride, it grew no metal, but nothing else either. For 7 precursors, its temperatures of decomposition were a mean 219 K from the published ones (42% of the absolute temperature; +162 K with its sign), or 120 K (23%; +40 K) if their carbon can become graphite, against 85 K for guessing their median. Many of the published ones are only upper bounds, and one is disputed. On the old cases, which are no test of the changes, it grew the metal in 19 of the 24 that did (RPBE in 4, and rev-vdW-DF2 in 2 if every adsorbate crowds every other), and wrongly in 3 of the 11 that didn't. It was off by 78 K (16%; +58 K) in 18 lowest reported temperatures of growth, against 47 K for guessing, and by 267 K (50%; +255 K) in 8 of decomposition, or 126 K (24%; +37 K) with graphite, against 86 K. Temperatures outside 50 to 650 °C count as those ends, and without graphite 9 of the 15 precursors didn't decompose below 650 °C. Most of the processes that grew the metal burn the ligands of Ru, Rh or Ir, and none confirms the model's growth from a chloride, or of a silicide or an aluminide. The model also missed our pass mark on published processes for Co, Cu, Ni, Pt, W and four nitrides, with no silicide or aluminide among them. They were listed beforehand, but the model was then changed after runs on closely related cycles, and a few weren't calculated. In rev-vdW-DF2 it grew the metal in 13 of 15 that did (7 if every adsorbate crowds every other, and 4 in RPBE), though two of those were only a Cu precursor's own decomposition. The count stayed at 13 until more of nitrogen's steps were added, which made it 14, but that came after these results had been seen, so the gain is no test. It grew the metal in just 2 of 12 more that had been set aside as poorer tests. It grew a conducting nitride in 2 of 10 that did, and only from 450 °C. Of 28 that gave an oxide, another nitride or nothing, it wrongly grew the conductor in 11 (4 with that crowding), and nothing in 14. With O₂ or O₃ as the only co-reactant, all 12 processes of Co, Cu, Ni and W really gave oxides, but it gave the metal in 7. It was off by a mean 122 K (23% of the absolute temperature; +89 K with its sign) in 11 lowest reported temperatures of growth, most of all on the nitrides, against 79 K for guessing their median. In 11 temperatures of decomposition, many only bounds and none on Cu or Ni, it was off by 264 K (51%; +264 K), or 135 K (26%; +84 K) with graphite, against 66 K. Those figures count as 650 °C the 2 that didn't grow below that, and the 7 that didn't decompose (1 with graphite)."], "members": [{"member": "Ru(C2H5)Cp(CO)2", "note": "With shared crowding, 498 K. The model keeps such atoms on top, for another dose to remove, so a real film may be less pure, or that solid. In the model all sites are alike, and each fragment and top has the best place that was found, so on this face every site can act as the step's edge, and the terraces have no paths of their own. As the precursor lands, a ligand already lets go of much of its hold on the metal, so its binding includes that, and its first barriers aren't those of the whole molecule. Whether a search finds such a form is partly chance, and can make similar precursors' binding differ by over 2 eV. The precursor's carbon has no sink in the model's main runs, so any that stays shuts the face, and limits the growth by assumption. A lack of deposition by the precursor alone, or a window's upper end, is therefore no sign that it's stable. RuO2 or RuO3 leaves as fast as its vapour pressure in the model allows at 550 to 650 °C in rev-vdW-DF2; 600 to 650 °C in r²SCAN+rVV10; 525 to 650 °C in optB88-vdW; 400 to 600 °C in RPBE. That rate is an upper bound, and the pressure can be several powers of ten off, so any etching, onset or end of growth there is unsure.", "rev-vdW-DF2": 423.0, "r²SCAN+rVV10": 448.0, "optB88-vdW": 448.0, "RPBE": 423.0}, {"member": "Ru(C6H6)(chd)", "note": "Perhaps lower in optB88-vdW. With shared crowding, 748 K. The model keeps such atoms on top, for another dose to remove, so a real film may be less pure, or that solid. That run has only the shared steps, and may crowd the precursor's own O, N or Si differently, so either result may be false. In the model all sites are alike, and each fragment and top has the best place that was found, so on this face every site can act as the step's edge, and the terraces have no paths of their own. As the precursor lands, a ligand already lets go of much of its hold on the metal, so its binding includes that, and its first barriers aren't those of the whole molecule. Whether a search finds such a form is partly chance, and can make similar precursors' binding differ by over 2 eV. The precursor's carbon has no sink in the model's main runs, so any that stays shuts the face, and limits the growth by assumption. A lack of deposition by the precursor alone, or a window's upper end, is therefore no sign that it's stable. RuO2 or RuO3 leaves as fast as its vapour pressure in the model allows at 550 to 650 °C in rev-vdW-DF2; 600 to 650 °C in r²SCAN+rVV10; 525 to 650 °C in optB88-vdW; 400 to 600 °C in RPBE. That rate is an upper bound, and the pressure can be several powers of ten off, so any etching, onset or end of growth there is unsure. Only thresholds tell the two apart, so it may still rise in step with the dose. Such swings need the model's uniform layer, and may not be real.", "rev-vdW-DF2": 523.0, "r²SCAN+rVV10": 573.0, "RPBE": 348.0}, {"member": "Ru(CH2CHCHCH2)(PhEt)", "note": "Perhaps lower in optB88-vdW. With shared crowding, 523 K. The cycles already deposit from 373 K in RPBE (solid C), and only the favouring of that solid keeps this from counting. How much of it would form wasn't calculated. The model keeps such atoms on top, for another dose to remove, so a real film may be less pure, or that solid. That run has only the shared steps, and may crowd the precursor's own O, N or Si differently, so either result may be false. In the model all sites are alike, and each fragment and top has the best place that was found, so on this face every site can act as the step's edge, and the terraces have no paths of their own. As the precursor lands, a ligand already lets go of much of its hold on the metal, so its binding includes that, and its first barriers aren't those of the whole molecule. Whether a search finds such a form is partly chance, and can make similar precursors' binding differ by over 2 eV. The precursor's carbon has no sink in the model's main runs, so any that stays shuts the face, and limits the growth by assumption. A lack of deposition by the precursor alone, or a window's upper end, is therefore no sign that it's stable. In the other limit, if its carbon can also become graphite with no barrier, which may be too easy, the precursor alone first goes on depositing at 625 °C in rev-vdW-DF2. RuO2 or RuO3 leaves as fast as its vapour pressure in the model allows at 550 to 650 °C in rev-vdW-DF2; 600 to 650 °C in r²SCAN+rVV10; 525 to 650 °C in optB88-vdW; 400 to 600 °C in RPBE. That rate is an upper bound, and the pressure can be several powers of ten off, so any etching, onset or end of growth there is unsure.", "rev-vdW-DF2": 423.0, "r²SCAN+rVV10": 448.0, "RPBE": 448.0}, {"member": "Ru(EtCp)(dmpd)", "note": "The model keeps such atoms on top, for another dose to remove, so a real film may be less pure, or that solid. In the model all sites are alike, and each fragment and top has the best place that was found, so on this face every site can act as the step's edge, and the terraces have no paths of their own. As the precursor lands, a ligand already lets go of much of its hold on the metal, so its binding includes that, and its first barriers aren't those of the whole molecule. Whether a search finds such a form is partly chance, and can make similar precursors' binding differ by over 2 eV. The precursor's carbon has no sink in the model's main runs, so any that stays shuts the face, and limits the growth by assumption. A lack of deposition by the precursor alone, or a window's upper end, is therefore no sign that it's stable. RuO2 or RuO3 leaves as fast as its vapour pressure in the model allows at 550 to 650 °C in rev-vdW-DF2; 600 to 650 °C in r²SCAN+rVV10; 525 to 650 °C in optB88-vdW; 400 to 600 °C in RPBE. That rate is an upper bound, and the pressure can be several powers of ten off, so any etching, onset or end of growth there is unsure. Such swings need the model's uniform layer, and may not be real.", "rev-vdW-DF2": 423.0, "r²SCAN+rVV10": 448.0, "optB88-vdW": 448.0, "RPBE": 423.0}, {"member": "Ru(EtCp)2", "note": "None up to 923 K in RPBE. With shared crowding, 573 K. The model keeps such atoms on top, for another dose to remove, so a real film may be less pure, or that solid. In the model all sites are alike, and each fragment and top has the best place that was found, so on this face every site can act as the step's edge, and the terraces have no paths of their own. As the precursor lands, a ligand already lets go of much of its hold on the metal, so its binding includes that, and its first barriers aren't those of the whole molecule. Whether a search finds such a form is partly chance, and can make similar precursors' binding differ by over 2 eV. The precursor's carbon has no sink in the model's main runs, so any that stays shuts the face, and limits the growth by assumption. A lack of deposition by the precursor alone, or a window's upper end, is therefore no sign that it's stable. RuO2 or RuO3 leaves as fast as its vapour pressure in the model allows at 550 to 650 °C in rev-vdW-DF2; 600 to 650 °C in r²SCAN+rVV10; 525 to 650 °C in optB88-vdW; 400 to 600 °C in RPBE. That rate is an upper bound, and the pressure can be several powers of ten off, so any etching, onset or end of growth there is unsure. Up to 400 °C the film is etched as RuO4 in only some functionals (200 to 400 °C in RPBE), so that may be their error.", "rev-vdW-DF2": 448.0, "r²SCAN+rVV10": 473.0, "optB88-vdW": 448.0}, {"member": "Ru(Me-amd)2(CO)2", "note": "Perhaps lower in optB88-vdW. With shared crowding, none. The model keeps such atoms on top, for another dose to remove, so a real film may be less pure, or that solid. In the model all sites are alike, and each fragment and top has the best place that was found, so on this face every site can act as the step's edge, and the terraces have no paths of their own. As the precursor lands, a ligand already lets go of much of its hold on the metal, so its binding includes that, and its first barriers aren't those of the whole molecule. Whether a search finds such a form is partly chance, and can make similar precursors' binding differ by over 2 eV. The precursor's carbon has no sink in the model's main runs, so any that stays shuts the face, and limits the growth by assumption. A lack of deposition by the precursor alone, or a window's upper end, is therefore no sign that it's stable. RuO2 or RuO3 leaves as fast as its vapour pressure in the model allows at 550 to 650 °C in rev-vdW-DF2; 600 to 650 °C in r²SCAN+rVV10; 525 to 650 °C in optB88-vdW; 400 to 600 °C in RPBE. That rate is an upper bound, and the pressure can be several powers of ten off, so any etching, onset or end of growth there is unsure. Only thresholds tell the two apart, so it may still rise in step with the dose.", "rev-vdW-DF2": 348.0, "r²SCAN+rVV10": 423.0, "RPBE": 373.0}, {"member": "Ru(PhEt)(chd)", "note": "Perhaps lower in r²SCAN+rVV10 and optB88-vdW. With shared crowding, none. The model keeps such atoms on top, for another dose to remove, so a real film may be less pure, or that solid. In the model all sites are alike, and each fragment and top has the best place that was found, so on this face every site can act as the step's edge, and the terraces have no paths of their own. As the precursor lands, a ligand already lets go of much of its hold on the metal, so its binding includes that, and its first barriers aren't those of the whole molecule. Whether a search finds such a form is partly chance, and can make similar precursors' binding differ by over 2 eV. The precursor's carbon has no sink in the model's main runs, so any that stays shuts the face, and limits the growth by assumption. A lack of deposition by the precursor alone, or a window's upper end, is therefore no sign that it's stable. RuO2 or RuO3 leaves as fast as its vapour pressure in the model allows at 550 to 650 °C in rev-vdW-DF2; 600 to 650 °C in r²SCAN+rVV10; 525 to 650 °C in optB88-vdW; 400 to 600 °C in RPBE. That rate is an upper bound, and the pressure can be several powers of ten off, so any etching, onset or end of growth there is unsure. Only thresholds tell the two apart, so it may still rise in step with the dose. Such swings need the model's uniform layer, and may not be real.", "rev-vdW-DF2": 448.0, "RPBE": 348.0}, {"member": "Ru(acac)2(CO)2", "note": "With shared crowding, 523 K. The model keeps such atoms on top, for another dose to remove, so a real film may be less pure, or that solid. In the model all sites are alike, and each fragment and top has the best place that was found, so on this face every site can act as the step's edge, and the terraces have no paths of their own. The precursor's carbon has no sink in the model's main runs, so any that stays shuts the face, and limits the growth by assumption. A lack of deposition by the precursor alone, or a window's upper end, is therefore no sign that it's stable. RuO2 or RuO3 leaves as fast as its vapour pressure in the model allows at 550 to 650 °C in rev-vdW-DF2; 600 to 650 °C in r²SCAN+rVV10; 525 to 650 °C in optB88-vdW; 400 to 600 °C in RPBE. That rate is an upper bound, and the pressure can be several powers of ten off, so any etching, onset or end of growth there is unsure.", "rev-vdW-DF2": 448.0, "r²SCAN+rVV10": 448.0, "optB88-vdW": 448.0, "RPBE": 448.0}, {"member": "Ru(acac)3", "note": "With shared crowding, 523 K. The model keeps such atoms on top, for another dose to remove, so a real film may be less pure, or that solid. In the model all sites are alike, and each fragment and top has the best place that was found, so on this face every site can act as the step's edge, and the terraces have no paths of their own. As the precursor lands, a ligand already lets go of much of its hold on the metal, so its binding includes that, and its first barriers aren't those of the whole molecule. Whether a search finds such a form is partly chance, and can make similar precursors' binding differ by over 2 eV. The precursor's carbon has no sink in the model's main runs, so any that stays shuts the face, and limits the growth by assumption. A lack of deposition by the precursor alone, or a window's upper end, is therefore no sign that it's stable. RuO2 or RuO3 leaves as fast as its vapour pressure in the model allows at 550 to 650 °C in rev-vdW-DF2; 600 to 650 °C in r²SCAN+rVV10; 525 to 650 °C in optB88-vdW; 400 to 600 °C in RPBE. That rate is an upper bound, and the pressure can be several powers of ten off, so any etching, onset or end of growth there is unsure.", "rev-vdW-DF2": 423.0, "r²SCAN+rVV10": 448.0, "optB88-vdW": 448.0, "RPBE": 448.0}, {"member": "Ru(chd)(CO)3", "note": "None up to 923 K in optB88-vdW. Perhaps lower in rev-vdW-DF2, r²SCAN+rVV10 and RPBE. With shared crowding, none. How much of it would form wasn't calculated. At 50 °C rev-vdW-DF2 favours solid C after Ru(chd)(CO)3, by 0.33 eV an atom; and RuO2 after O3, by 0.89 eV an atom. The model keeps such atoms on top, for another dose to remove, so a real film may be less pure, or that solid. In the model all sites are alike, and each fragment and top has the best place that was found, so on this face every site can act as the step's edge, and the terraces have no paths of their own. As the precursor lands, a ligand already lets go of much of its hold on the metal, so its binding includes that, and its first barriers aren't those of the whole molecule. Whether a search finds such a form is partly chance, and can make similar precursors' binding differ by over 2 eV. The precursor's carbon has no sink in the model's main runs, so any that stays shuts the face, and limits the growth by assumption. A lack of deposition by the precursor alone, or a window's upper end, is therefore no sign that it's stable. In the other limit, if its carbon can also become graphite with no barrier, which may be too easy, the precursor alone first goes on depositing at 50 °C in rev-vdW-DF2. RuO2 or RuO3 leaves as fast as its vapour pressure in the model allows at 550 to 650 °C in rev-vdW-DF2; 600 to 650 °C in r²SCAN+rVV10; 525 to 650 °C in optB88-vdW; 400 to 600 °C in RPBE. That rate is an upper bound, and the pressure can be several powers of ten off, so any etching, onset or end of growth there is unsure. Near or below the simulated amounts of O*, DFT's layers rebuild the face or react, so their saturation is unsure, and a real face may go on reacting."}, {"member": "Ru(cymene)(chd)", "note": "Perhaps lower in optB88-vdW. With shared crowding, 648 K. The model keeps such atoms on top, for another dose to remove, so a real film may be less pure, or that solid. That run has only the shared steps, and may crowd the precursor's own O, N or Si differently, so either result may be false. In the model all sites are alike, and each fragment and top has the best place that was found, so on this face every site can act as the step's edge, and the terraces have no paths of their own. As the precursor lands, a ligand already lets go of much of its hold on the metal, so its binding includes that, and its first barriers aren't those of the whole molecule. Whether a search finds such a form is partly chance, and can make similar precursors' binding differ by over 2 eV. The precursor's carbon has no sink in the model's main runs, so any that stays shuts the face, and limits the growth by assumption. A lack of deposition by the precursor alone, or a window's upper end, is therefore no sign that it's stable. RuO2 or RuO3 leaves as fast as its vapour pressure in the model allows at 550 to 650 °C in rev-vdW-DF2; 600 to 650 °C in r²SCAN+rVV10; 525 to 650 °C in optB88-vdW; 400 to 600 °C in RPBE. That rate is an upper bound, and the pressure can be several powers of ten off, so any etching, onset or end of growth there is unsure. Growth counts as self-limited at 350 to 450 °C in rev-vdW-DF2; 375 to 425 and 550 °C in optB88-vdW, though it's unlimited at a lower temperature. Only thresholds tell the two apart, so it may still rise in step with the dose. Up to 400 °C the film is etched as RuO4 in only some functionals (400 °C in RPBE), so that may be their error.", "rev-vdW-DF2": 423.0, "r²SCAN+rVV10": 448.0, "RPBE": 373.0}, {"member": "Ru(dmbd)(CO)3", "note": "Perhaps lower in RPBE. With shared crowding, 523 K. The model keeps such atoms on top, for another dose to remove, so a real film may be less pure, or that solid. In the model all sites are alike, and each fragment and top has the best place that was found, so on this face every site can act as the step's edge, and the terraces have no paths of their own. As the precursor lands, a ligand already lets go of much of its hold on the metal, so its binding includes that, and its first barriers aren't those of the whole molecule. Whether a search finds such a form is partly chance, and can make similar precursors' binding differ by over 2 eV. The precursor's carbon has no sink in the model's main runs, so any that stays shuts the face, and limits the growth by assumption. A lack of deposition by the precursor alone, or a window's upper end, is therefore no sign that it's stable. In the other limit, if its carbon can also become graphite with no barrier, which may be too easy, the precursor alone first goes on depositing at 200 °C in rev-vdW-DF2. RuO2 or RuO3 leaves as fast as its vapour pressure in the model allows at 550 to 650 °C in rev-vdW-DF2; 600 to 650 °C in r²SCAN+rVV10; 525 to 650 °C in optB88-vdW; 400 to 600 °C in RPBE. That rate is an upper bound, and the pressure can be several powers of ten off, so any etching, onset or end of growth there is unsure. Such swings need the model's uniform layer, and may not be real.", "rev-vdW-DF2": 373.0}, {"member": "Ru(dmpd)2", "note": "Perhaps lower in r²SCAN+rVV10 and optB88-vdW. With shared crowding, 473 K. The model keeps such atoms on top, for another dose to remove, so a real film may be less pure, or that solid. In the model all sites are alike, and each fragment and top has the best place that was found, so on this face every site can act as the step's edge, and the terraces have no paths of their own. As the precursor lands, a ligand already lets go of much of its hold on the metal, so its binding includes that, and its first barriers aren't those of the whole molecule. Whether a search finds such a form is partly chance, and can make similar precursors' binding differ by over 2 eV. The precursor's carbon has no sink in the model's main runs, so any that stays shuts the face, and limits the growth by assumption. A lack of deposition by the precursor alone, or a window's upper end, is therefore no sign that it's stable. RuO2 or RuO3 leaves as fast as its vapour pressure in the model allows at 550 to 650 °C in rev-vdW-DF2; 600 to 650 °C in r²SCAN+rVV10; 525 to 650 °C in optB88-vdW; 400 to 600 °C in RPBE. That rate is an upper bound, and the pressure can be several powers of ten off, so any etching, onset or end of growth there is unsure.", "rev-vdW-DF2": 373.0}, {"member": "Ru(tmm)(CO)3", "note": "With shared crowding, 523 K. The model keeps such atoms on top, for another dose to remove, so a real film may be less pure, or that solid. In the model all sites are alike, and each fragment and top has the best place that was found, so on this face every site can act as the step's edge, and the terraces have no paths of their own. As the precursor lands, a ligand already lets go of much of its hold on the metal, so its binding includes that, and its first barriers aren't those of the whole molecule. Whether a search finds such a form is partly chance, and can make similar precursors' binding differ by over 2 eV. The precursor's carbon has no sink in the model's main runs, so any that stays shuts the face, and limits the growth by assumption. A lack of deposition by the precursor alone, or a window's upper end, is therefore no sign that it's stable. RuO2 or RuO3 leaves as fast as its vapour pressure in the model allows at 550 to 650 °C in rev-vdW-DF2; 600 to 650 °C in r²SCAN+rVV10; 525 to 650 °C in optB88-vdW; 400 to 600 °C in RPBE. That rate is an upper bound, and the pressure can be several powers of ten off, so any etching, onset or end of growth there is unsure.", "optB88-vdW": 423.0}, {"member": "RuCp2", "note": "The model keeps such atoms on top, for another dose to remove, so a real film may be less pure, or that solid. In the model all sites are alike, and each fragment and top has the best place that was found, so on this face every site can act as the step's edge, and the terraces have no paths of their own. As the precursor lands, a ligand already lets go of much of its hold on the metal, so its binding includes that, and its first barriers aren't those of the whole molecule. Whether a search finds such a form is partly chance, and can make similar precursors' binding differ by over 2 eV. The precursor's carbon has no sink in the model's main runs, so any that stays shuts the face, and limits the growth by assumption. A lack of deposition by the precursor alone, or a window's upper end, is therefore no sign that it's stable. RuO2 or RuO3 leaves as fast as its vapour pressure in the model allows at 550 to 650 °C in rev-vdW-DF2; 600 to 650 °C in r²SCAN+rVV10; 525 to 650 °C in optB88-vdW; 400 to 600 °C in RPBE. That rate is an upper bound, and the pressure can be several powers of ten off, so any etching, onset or end of growth there is unsure.", "rev-vdW-DF2": 448.0, "r²SCAN+rVV10": 473.0, "optB88-vdW": 448.0, "RPBE": 448.0}]}, {"quantity": "the lowest temperature at which the precursor by itself goes on depositing its metal, or a carbide, nitride, oxide or phosphide of it, in K", "methods_and_checks": ["Our own mean-field simulations of thermal ALD on one face of the film, every 25 °C from 50 to 650 °C, with rate constants from plane-wave DFT: rev-vdW-DF2's structures and vibrations, and each functional's single points. The model has only the film's own surface and buries free carbon only where a quantity says so, so it can miss the decomposition that ends a real window. It assumes that by-products never return, so that an uphill cycle can run, that a dose of Si or B limits itself, and that just one layer of a compound film can react in a cycle, and mixes freely. It also assumes that H and a co-reactant's own species don't crowd the precursor's, though in DFT's layers they do. Many windows rest on that, so a note gives rev-vdW-DF2's value with shared crowding where it differs. Each cycle has its own list of steps, whose choice can change a carbon-bearing precursor's growth hundreds of times, and decide whether there is any. A full layer can jam, since a step's products need their whole size in it, which can give a false lack of growth. Growth can be very sensitive to those sizes: making one residue 7% smaller cut one cycle's a hundredfold, and giving fragments that differ only in H their own sizes, in place of one, moved some onsets by over 200 K, in several functionals alike. Growth counts as the film's where it's near its composition, the precursor doesn't go on depositing with its residues, and no one foreign solid stays favoured, with over one atom a nm² of its foreign elements on the face, through all the doses (in unlimited growth, the precursor's) of the last cycle, or of most of the last ones where they swing. One usually is after some dose, so a real film may be impure. Growth doesn't count as self-limited where a longer dose of the precursor, or of a co-reactant with Al or Zn, was found to raise the deposit steeply, to several layers. All four functionals put every checked deposition from a halide, a carbonyl or RuO4 too far uphill, by about half of its enthalpy's mean size, so a lack of growth, or etching, may be false even where they agree. This model missed our pass mark against published processes (70% of each outcome right, and temperatures within 50 K, better than guessing their median and 75% in order). So did an earlier version, whose cases guided its changes. It ran at its own doses, on flat faces, and is fitted to no case, but wasn't built blind to any. Growth counted, self-limited or not, at any temperature that the paper tried, unless one foreign solid stayed favoured. The figures are rev-vdW-DF2's. Its new cases are too few for a pass. Of 6 processes that grew the metal, it grew it in 3, but all of those are just old cases with one more dose. In 6 that grew an oxide or a nitride, it grew no metal, but nothing else either. For 7 precursors, its temperatures of decomposition were a mean 219 K from the published ones (42% of the absolute temperature; +162 K with its sign), or 120 K (23%; +40 K) if their carbon can become graphite, against 85 K for guessing their median. Many of the published ones are only upper bounds, and one is disputed. On the old cases, which are no test of the changes, it grew the metal in 19 of the 24 that did (RPBE in 4, and rev-vdW-DF2 in 2 if every adsorbate crowds every other), and wrongly in 3 of the 11 that didn't. It was off by 78 K (16%; +58 K) in 18 lowest reported temperatures of growth, against 47 K for guessing, and by 267 K (50%; +255 K) in 8 of decomposition, or 126 K (24%; +37 K) with graphite, against 86 K. Temperatures outside 50 to 650 °C count as those ends, and without graphite 9 of the 15 precursors didn't decompose below 650 °C. Most of the processes that grew the metal burn the ligands of Ru, Rh or Ir, and none confirms the model's growth from a chloride, or of a silicide or an aluminide. The model also missed our pass mark on published processes for Co, Cu, Ni, Pt, W and four nitrides, with no silicide or aluminide among them. They were listed beforehand, but the model was then changed after runs on closely related cycles, and a few weren't calculated. In rev-vdW-DF2 it grew the metal in 13 of 15 that did (7 if every adsorbate crowds every other, and 4 in RPBE), though two of those were only a Cu precursor's own decomposition. The count stayed at 13 until more of nitrogen's steps were added, which made it 14, but that came after these results had been seen, so the gain is no test. It grew the metal in just 2 of 12 more that had been set aside as poorer tests. It grew a conducting nitride in 2 of 10 that did, and only from 450 °C. Of 28 that gave an oxide, another nitride or nothing, it wrongly grew the conductor in 11 (4 with that crowding), and nothing in 14. With O₂ or O₃ as the only co-reactant, all 12 processes of Co, Cu, Ni and W really gave oxides, but it gave the metal in 7. It was off by a mean 122 K (23% of the absolute temperature; +89 K with its sign) in 11 lowest reported temperatures of growth, most of all on the nitrides, against 79 K for guessing their median. In 11 temperatures of decomposition, many only bounds and none on Cu or Ni, it was off by 264 K (51%; +264 K), or 135 K (26%; +84 K) with graphite, against 66 K. Those figures count as 650 °C the 2 that didn't grow below that, and the 7 that didn't decompose (1 with graphite)."], "members": [{"member": "Ru(C2H5)Cp(CO)2", "note": "No temperature can be given in rev-vdW-DF2, r²SCAN+rVV10, optB88-vdW and RPBE. In the model all sites are alike, and each fragment and top has the best place that was found, so on this face every site can act as the step's edge, and the terraces have no paths of their own. As the precursor lands, a ligand already lets go of much of its hold on the metal, so its binding includes that, and its first barriers aren't those of the whole molecule. Whether a search finds such a form is partly chance, and can make similar precursors' binding differ by over 2 eV. The precursor's carbon has no sink in the model's main runs, so any that stays shuts the face, and limits the growth by assumption. A lack of deposition by the precursor alone, or a window's upper end, is therefore no sign that it's stable."}, {"member": "Ru(C6H6)(chd)", "note": "No temperature can be given in rev-vdW-DF2, r²SCAN+rVV10, optB88-vdW and RPBE. That run has only the shared steps, and may crowd the precursor's own O, N or Si differently, so either result may be false. In the model all sites are alike, and each fragment and top has the best place that was found, so on this face every site can act as the step's edge, and the terraces have no paths of their own. As the precursor lands, a ligand already lets go of much of its hold on the metal, so its binding includes that, and its first barriers aren't those of the whole molecule. Whether a search finds such a form is partly chance, and can make similar precursors' binding differ by over 2 eV. The precursor's carbon has no sink in the model's main runs, so any that stays shuts the face, and limits the growth by assumption. A lack of deposition by the precursor alone, or a window's upper end, is therefore no sign that it's stable."}, {"member": "Ru(CH2CHCHCH2)(PhEt)", "note": "No temperature can be given in rev-vdW-DF2, r²SCAN+rVV10, optB88-vdW and RPBE. That run has only the shared steps, and may crowd the precursor's own O, N or Si differently, so either result may be false. In the model all sites are alike, and each fragment and top has the best place that was found, so on this face every site can act as the step's edge, and the terraces have no paths of their own. As the precursor lands, a ligand already lets go of much of its hold on the metal, so its binding includes that, and its first barriers aren't those of the whole molecule. Whether a search finds such a form is partly chance, and can make similar precursors' binding differ by over 2 eV. The precursor's carbon has no sink in the model's main runs, so any that stays shuts the face, and limits the growth by assumption. A lack of deposition by the precursor alone, or a window's upper end, is therefore no sign that it's stable. In the other limit, if its carbon can also become graphite with no barrier, which may be too easy, the precursor alone first goes on depositing at 625 °C in rev-vdW-DF2."}, {"member": "Ru(EtCp)(dmpd)", "note": "No temperature can be given in rev-vdW-DF2, r²SCAN+rVV10, optB88-vdW and RPBE. In the model all sites are alike, and each fragment and top has the best place that was found, so on this face every site can act as the step's edge, and the terraces have no paths of their own. As the precursor lands, a ligand already lets go of much of its hold on the metal, so its binding includes that, and its first barriers aren't those of the whole molecule. Whether a search finds such a form is partly chance, and can make similar precursors' binding differ by over 2 eV. The precursor's carbon has no sink in the model's main runs, so any that stays shuts the face, and limits the growth by assumption. A lack of deposition by the precursor alone, or a window's upper end, is therefore no sign that it's stable."}, {"member": "Ru(EtCp)2", "note": "No temperature can be given in rev-vdW-DF2, r²SCAN+rVV10, optB88-vdW and RPBE. In the model all sites are alike, and each fragment and top has the best place that was found, so on this face every site can act as the step's edge, and the terraces have no paths of their own. As the precursor lands, a ligand already lets go of much of its hold on the metal, so its binding includes that, and its first barriers aren't those of the whole molecule. Whether a search finds such a form is partly chance, and can make similar precursors' binding differ by over 2 eV. The precursor's carbon has no sink in the model's main runs, so any that stays shuts the face, and limits the growth by assumption. A lack of deposition by the precursor alone, or a window's upper end, is therefore no sign that it's stable."}, {"member": "Ru(Me-amd)2(CO)2", "note": "No temperature can be given in rev-vdW-DF2, r²SCAN+rVV10 and optB88-vdW. With shared crowding, 348 K. In the model all sites are alike, and each fragment and top has the best place that was found, so on this face every site can act as the step's edge, and the terraces have no paths of their own. As the precursor lands, a ligand already lets go of much of its hold on the metal, so its binding includes that, and its first barriers aren't those of the whole molecule. Whether a search finds such a form is partly chance, and can make similar precursors' binding differ by over 2 eV. The precursor's carbon has no sink in the model's main runs, so any that stays shuts the face, and limits the growth by assumption. A lack of deposition by the precursor alone, or a window's upper end, is therefore no sign that it's stable."}, {"member": "Ru(PhEt)(chd)", "note": "No temperature can be given in rev-vdW-DF2. In the model all sites are alike, and each fragment and top has the best place that was found, so on this face every site can act as the step's edge, and the terraces have no paths of their own. As the precursor lands, a ligand already lets go of much of its hold on the metal, so its binding includes that, and its first barriers aren't those of the whole molecule. Whether a search finds such a form is partly chance, and can make similar precursors' binding differ by over 2 eV. The precursor's carbon has no sink in the model's main runs, so any that stays shuts the face, and limits the growth by assumption. A lack of deposition by the precursor alone, or a window's upper end, is therefore no sign that it's stable.", "optB88-vdW": 423.0, "RPBE": 473.0}, {"member": "Ru(acac)2(CO)2", "note": "No temperature can be given in rev-vdW-DF2, r²SCAN+rVV10, optB88-vdW and RPBE. In the model all sites are alike, and each fragment and top has the best place that was found, so on this face every site can act as the step's edge, and the terraces have no paths of their own. The precursor's carbon has no sink in the model's main runs, so any that stays shuts the face, and limits the growth by assumption. A lack of deposition by the precursor alone, or a window's upper end, is therefore no sign that it's stable."}, {"member": "Ru(acac)3", "note": "No temperature can be given in rev-vdW-DF2, r²SCAN+rVV10, optB88-vdW and RPBE. In the model all sites are alike, and each fragment and top has the best place that was found, so on this face every site can act as the step's edge, and the terraces have no paths of their own. As the precursor lands, a ligand already lets go of much of its hold on the metal, so its binding includes that, and its first barriers aren't those of the whole molecule. Whether a search finds such a form is partly chance, and can make similar precursors' binding differ by over 2 eV. The precursor's carbon has no sink in the model's main runs, so any that stays shuts the face, and limits the growth by assumption. A lack of deposition by the precursor alone, or a window's upper end, is therefore no sign that it's stable."}, {"member": "Ru(chd)(CO)3", "note": "Perhaps lower in rev-vdW-DF2, optB88-vdW and RPBE. In the model all sites are alike, and each fragment and top has the best place that was found, so on this face every site can act as the step's edge, and the terraces have no paths of their own. As the precursor lands, a ligand already lets go of much of its hold on the metal, so its binding includes that, and its first barriers aren't those of the whole molecule. Whether a search finds such a form is partly chance, and can make similar precursors' binding differ by over 2 eV. The precursor's carbon has no sink in the model's main runs, so any that stays shuts the face, and limits the growth by assumption. A lack of deposition by the precursor alone, or a window's upper end, is therefore no sign that it's stable. In the other limit, if its carbon can also become graphite with no barrier, which may be too easy, the precursor alone first goes on depositing at 50 °C in rev-vdW-DF2. Near or below the simulated amounts of O*, DFT's layers rebuild the face or react, so their saturation is unsure, and a real face may go on reacting.", "r²SCAN+rVV10": 348.0}, {"member": "Ru(cymene)(chd)", "note": "No temperature can be given in rev-vdW-DF2 and r²SCAN+rVV10. With shared crowding, 423 K. That run has only the shared steps, and may crowd the precursor's own O, N or Si differently, so either result may be false. In the model all sites are alike, and each fragment and top has the best place that was found, so on this face every site can act as the step's edge, and the terraces have no paths of their own. As the precursor lands, a ligand already lets go of much of its hold on the metal, so its binding includes that, and its first barriers aren't those of the whole molecule. Whether a search finds such a form is partly chance, and can make similar precursors' binding differ by over 2 eV. The precursor's carbon has no sink in the model's main runs, so any that stays shuts the face, and limits the growth by assumption. A lack of deposition by the precursor alone, or a window's upper end, is therefore no sign that it's stable.", "optB88-vdW": 448.0}, {"member": "Ru(dmbd)(CO)3", "note": "No temperature can be given in rev-vdW-DF2, r²SCAN+rVV10, optB88-vdW and RPBE. In the model all sites are alike, and each fragment and top has the best place that was found, so on this face every site can act as the step's edge, and the terraces have no paths of their own. As the precursor lands, a ligand already lets go of much of its hold on the metal, so its binding includes that, and its first barriers aren't those of the whole molecule. Whether a search finds such a form is partly chance, and can make similar precursors' binding differ by over 2 eV. The precursor's carbon has no sink in the model's main runs, so any that stays shuts the face, and limits the growth by assumption. A lack of deposition by the precursor alone, or a window's upper end, is therefore no sign that it's stable. In the other limit, if its carbon can also become graphite with no barrier, which may be too easy, the precursor alone first goes on depositing at 200 °C in rev-vdW-DF2."}, {"member": "Ru(dmpd)2", "note": "No temperature can be given in rev-vdW-DF2, r²SCAN+rVV10, optB88-vdW and RPBE. In the model all sites are alike, and each fragment and top has the best place that was found, so on this face every site can act as the step's edge, and the terraces have no paths of their own. As the precursor lands, a ligand already lets go of much of its hold on the metal, so its binding includes that, and its first barriers aren't those of the whole molecule. Whether a search finds such a form is partly chance, and can make similar precursors' binding differ by over 2 eV. The precursor's carbon has no sink in the model's main runs, so any that stays shuts the face, and limits the growth by assumption. A lack of deposition by the precursor alone, or a window's upper end, is therefore no sign that it's stable."}, {"member": "Ru(tmm)(CO)3", "note": "No temperature can be given in rev-vdW-DF2, r²SCAN+rVV10, optB88-vdW and RPBE. In the model all sites are alike, and each fragment and top has the best place that was found, so on this face every site can act as the step's edge, and the terraces have no paths of their own. As the precursor lands, a ligand already lets go of much of its hold on the metal, so its binding includes that, and its first barriers aren't those of the whole molecule. Whether a search finds such a form is partly chance, and can make similar precursors' binding differ by over 2 eV. The precursor's carbon has no sink in the model's main runs, so any that stays shuts the face, and limits the growth by assumption. A lack of deposition by the precursor alone, or a window's upper end, is therefore no sign that it's stable."}, {"member": "RuCp2", "note": "No temperature can be given in rev-vdW-DF2, r²SCAN+rVV10, optB88-vdW and RPBE. In the model all sites are alike, and each fragment and top has the best place that was found, so on this face every site can act as the step's edge, and the terraces have no paths of their own. As the precursor lands, a ligand already lets go of much of its hold on the metal, so its binding includes that, and its first barriers aren't those of the whole molecule. Whether a search finds such a form is partly chance, and can make similar precursors' binding differ by over 2 eV. The precursor's carbon has no sink in the model's main runs, so any that stays shuts the face, and limits the growth by assumption. A lack of deposition by the precursor alone, or a window's upper end, is therefore no sign that it's stable."}]}, {"quantity": "the lowest temperature at which one dose of the precursor by itself leaves a C atom a nm² in broken ligands, in K", "methods_and_checks": ["Our own mean-field simulations of thermal ALD on one face of the film, every 25 °C from 50 to 650 °C, with rate constants from plane-wave DFT: rev-vdW-DF2's structures and vibrations, and each functional's single points. The model has only the film's own surface and buries free carbon only where a quantity says so, so it can miss the decomposition that ends a real window. It assumes that by-products never return, so that an uphill cycle can run, that a dose of Si or B limits itself, and that just one layer of a compound film can react in a cycle, and mixes freely. It also assumes that H and a co-reactant's own species don't crowd the precursor's, though in DFT's layers they do. Many windows rest on that, so a note gives rev-vdW-DF2's value with shared crowding where it differs. Each cycle has its own list of steps, whose choice can change a carbon-bearing precursor's growth hundreds of times, and decide whether there is any. A full layer can jam, since a step's products need their whole size in it, which can give a false lack of growth. Growth can be very sensitive to those sizes: making one residue 7% smaller cut one cycle's a hundredfold, and giving fragments that differ only in H their own sizes, in place of one, moved some onsets by over 200 K, in several functionals alike. Growth counts as the film's where it's near its composition, the precursor doesn't go on depositing with its residues, and no one foreign solid stays favoured, with over one atom a nm² of its foreign elements on the face, through all the doses (in unlimited growth, the precursor's) of the last cycle, or of most of the last ones where they swing. One usually is after some dose, so a real film may be impure. Growth doesn't count as self-limited where a longer dose of the precursor, or of a co-reactant with Al or Zn, was found to raise the deposit steeply, to several layers. All four functionals put every checked deposition from a halide, a carbonyl or RuO4 too far uphill, by about half of its enthalpy's mean size, so a lack of growth, or etching, may be false even where they agree. This model missed our pass mark against published processes (70% of each outcome right, and temperatures within 50 K, better than guessing their median and 75% in order). So did an earlier version, whose cases guided its changes. It ran at its own doses, on flat faces, and is fitted to no case, but wasn't built blind to any. Growth counted, self-limited or not, at any temperature that the paper tried, unless one foreign solid stayed favoured. The figures are rev-vdW-DF2's. Its new cases are too few for a pass. Of 6 processes that grew the metal, it grew it in 3, but all of those are just old cases with one more dose. In 6 that grew an oxide or a nitride, it grew no metal, but nothing else either. For 7 precursors, its temperatures of decomposition were a mean 219 K from the published ones (42% of the absolute temperature; +162 K with its sign), or 120 K (23%; +40 K) if their carbon can become graphite, against 85 K for guessing their median. Many of the published ones are only upper bounds, and one is disputed. On the old cases, which are no test of the changes, it grew the metal in 19 of the 24 that did (RPBE in 4, and rev-vdW-DF2 in 2 if every adsorbate crowds every other), and wrongly in 3 of the 11 that didn't. It was off by 78 K (16%; +58 K) in 18 lowest reported temperatures of growth, against 47 K for guessing, and by 267 K (50%; +255 K) in 8 of decomposition, or 126 K (24%; +37 K) with graphite, against 86 K. Temperatures outside 50 to 650 °C count as those ends, and without graphite 9 of the 15 precursors didn't decompose below 650 °C. Most of the processes that grew the metal burn the ligands of Ru, Rh or Ir, and none confirms the model's growth from a chloride, or of a silicide or an aluminide. The model also missed our pass mark on published processes for Co, Cu, Ni, Pt, W and four nitrides, with no silicide or aluminide among them. They were listed beforehand, but the model was then changed after runs on closely related cycles, and a few weren't calculated. In rev-vdW-DF2 it grew the metal in 13 of 15 that did (7 if every adsorbate crowds every other, and 4 in RPBE), though two of those were only a Cu precursor's own decomposition. The count stayed at 13 until more of nitrogen's steps were added, which made it 14, but that came after these results had been seen, so the gain is no test. It grew the metal in just 2 of 12 more that had been set aside as poorer tests. It grew a conducting nitride in 2 of 10 that did, and only from 450 °C. Of 28 that gave an oxide, another nitride or nothing, it wrongly grew the conductor in 11 (4 with that crowding), and nothing in 14. With O₂ or O₃ as the only co-reactant, all 12 processes of Co, Cu, Ni and W really gave oxides, but it gave the metal in 7. It was off by a mean 122 K (23% of the absolute temperature; +89 K with its sign) in 11 lowest reported temperatures of growth, most of all on the nitrides, against 79 K for guessing their median. In 11 temperatures of decomposition, many only bounds and none on Cu or Ni, it was off by 264 K (51%; +264 K), or 135 K (26%; +84 K) with graphite, against 66 K. Those figures count as 650 °C the 2 that didn't grow below that, and the 7 that didn't decompose (1 with graphite)."], "members": [{"member": "Ru(C2H5)Cp(CO)2", "note": "Perhaps lower in rev-vdW-DF2, r²SCAN+rVV10, optB88-vdW and RPBE. With shared crowding, 348 K. In the model all sites are alike, and each fragment and top has the best place that was found, so on this face every site can act as the step's edge, and the terraces have no paths of their own. As the precursor lands, a ligand already lets go of much of its hold on the metal, so its binding includes that, and its first barriers aren't those of the whole molecule. Whether a search finds such a form is partly chance, and can make similar precursors' binding differ by over 2 eV. The precursor's carbon has no sink in the model's main runs, so any that stays shuts the face, and limits the growth by assumption. A lack of deposition by the precursor alone, or a window's upper end, is therefore no sign that it's stable."}, {"member": "Ru(C6H6)(chd)", "note": "Perhaps lower in rev-vdW-DF2, r²SCAN+rVV10 and optB88-vdW. That run has only the shared steps, and may crowd the precursor's own O, N or Si differently, so either result may be false. In the model all sites are alike, and each fragment and top has the best place that was found, so on this face every site can act as the step's edge, and the terraces have no paths of their own. As the precursor lands, a ligand already lets go of much of its hold on the metal, so its binding includes that, and its first barriers aren't those of the whole molecule. Whether a search finds such a form is partly chance, and can make similar precursors' binding differ by over 2 eV. The precursor's carbon has no sink in the model's main runs, so any that stays shuts the face, and limits the growth by assumption. A lack of deposition by the precursor alone, or a window's upper end, is therefore no sign that it's stable.", "RPBE": 373.0}, {"member": "Ru(CH2CHCHCH2)(PhEt)", "note": "Perhaps lower in rev-vdW-DF2, r²SCAN+rVV10, optB88-vdW and RPBE. That run has only the shared steps, and may crowd the precursor's own O, N or Si differently, so either result may be false. In the model all sites are alike, and each fragment and top has the best place that was found, so on this face every site can act as the step's edge, and the terraces have no paths of their own. As the precursor lands, a ligand already lets go of much of its hold on the metal, so its binding includes that, and its first barriers aren't those of the whole molecule. Whether a search finds such a form is partly chance, and can make similar precursors' binding differ by over 2 eV. The precursor's carbon has no sink in the model's main runs, so any that stays shuts the face, and limits the growth by assumption. A lack of deposition by the precursor alone, or a window's upper end, is therefore no sign that it's stable. In the other limit, if its carbon can also become graphite with no barrier, which may be too easy, the precursor alone first goes on depositing at 625 °C in rev-vdW-DF2."}, {"member": "Ru(EtCp)(dmpd)", "note": "Perhaps lower in rev-vdW-DF2, r²SCAN+rVV10, optB88-vdW and RPBE. In the model all sites are alike, and each fragment and top has the best place that was found, so on this face every site can act as the step's edge, and the terraces have no paths of their own. As the precursor lands, a ligand already lets go of much of its hold on the metal, so its binding includes that, and its first barriers aren't those of the whole molecule. Whether a search finds such a form is partly chance, and can make similar precursors' binding differ by over 2 eV. The precursor's carbon has no sink in the model's main runs, so any that stays shuts the face, and limits the growth by assumption. A lack of deposition by the precursor alone, or a window's upper end, is therefore no sign that it's stable."}, {"member": "Ru(EtCp)2", "note": "Perhaps lower in rev-vdW-DF2, r²SCAN+rVV10 and optB88-vdW. In the model all sites are alike, and each fragment and top has the best place that was found, so on this face every site can act as the step's edge, and the terraces have no paths of their own. As the precursor lands, a ligand already lets go of much of its hold on the metal, so its binding includes that, and its first barriers aren't those of the whole molecule. Whether a search finds such a form is partly chance, and can make similar precursors' binding differ by over 2 eV. The precursor's carbon has no sink in the model's main runs, so any that stays shuts the face, and limits the growth by assumption. A lack of deposition by the precursor alone, or a window's upper end, is therefore no sign that it's stable."}, {"member": "Ru(Me-amd)2(CO)2", "note": "Perhaps lower in rev-vdW-DF2, r²SCAN+rVV10, optB88-vdW and RPBE. In the model all sites are alike, and each fragment and top has the best place that was found, so on this face every site can act as the step's edge, and the terraces have no paths of their own. As the precursor lands, a ligand already lets go of much of its hold on the metal, so its binding includes that, and its first barriers aren't those of the whole molecule. Whether a search finds such a form is partly chance, and can make similar precursors' binding differ by over 2 eV. The precursor's carbon has no sink in the model's main runs, so any that stays shuts the face, and limits the growth by assumption. A lack of deposition by the precursor alone, or a window's upper end, is therefore no sign that it's stable."}, {"member": "Ru(PhEt)(chd)", "note": "Perhaps lower in rev-vdW-DF2, r²SCAN+rVV10, optB88-vdW and RPBE. In the model all sites are alike, and each fragment and top has the best place that was found, so on this face every site can act as the step's edge, and the terraces have no paths of their own. As the precursor lands, a ligand already lets go of much of its hold on the metal, so its binding includes that, and its first barriers aren't those of the whole molecule. Whether a search finds such a form is partly chance, and can make similar precursors' binding differ by over 2 eV. The precursor's carbon has no sink in the model's main runs, so any that stays shuts the face, and limits the growth by assumption. A lack of deposition by the precursor alone, or a window's upper end, is therefore no sign that it's stable."}, {"member": "Ru(acac)2(CO)2", "note": "Perhaps lower in rev-vdW-DF2, r²SCAN+rVV10, optB88-vdW and RPBE. In the model all sites are alike, and each fragment and top has the best place that was found, so on this face every site can act as the step's edge, and the terraces have no paths of their own. The precursor's carbon has no sink in the model's main runs, so any that stays shuts the face, and limits the growth by assumption. A lack of deposition by the precursor alone, or a window's upper end, is therefore no sign that it's stable."}, {"member": "Ru(acac)3", "note": "Perhaps lower in rev-vdW-DF2, r²SCAN+rVV10, optB88-vdW and RPBE. In the model all sites are alike, and each fragment and top has the best place that was found, so on this face every site can act as the step's edge, and the terraces have no paths of their own. As the precursor lands, a ligand already lets go of much of its hold on the metal, so its binding includes that, and its first barriers aren't those of the whole molecule. Whether a search finds such a form is partly chance, and can make similar precursors' binding differ by over 2 eV. The precursor's carbon has no sink in the model's main runs, so any that stays shuts the face, and limits the growth by assumption. A lack of deposition by the precursor alone, or a window's upper end, is therefore no sign that it's stable."}, {"member": "Ru(chd)(CO)3", "note": "In the model all sites are alike, and each fragment and top has the best place that was found, so on this face every site can act as the step's edge, and the terraces have no paths of their own. As the precursor lands, a ligand already lets go of much of its hold on the metal, so its binding includes that, and its first barriers aren't those of the whole molecule. Whether a search finds such a form is partly chance, and can make similar precursors' binding differ by over 2 eV. The precursor's carbon has no sink in the model's main runs, so any that stays shuts the face, and limits the growth by assumption. A lack of deposition by the precursor alone, or a window's upper end, is therefore no sign that it's stable. In the other limit, if its carbon can also become graphite with no barrier, which may be too easy, the precursor alone first goes on depositing at 50 °C in rev-vdW-DF2. Near or below the simulated amounts of O*, DFT's layers rebuild the face or react, so their saturation is unsure, and a real face may go on reacting.", "rev-vdW-DF2": 348.0, "optB88-vdW": 373.0}, {"member": "Ru(cymene)(chd)", "note": "Perhaps lower in rev-vdW-DF2, r²SCAN+rVV10, optB88-vdW and RPBE. That run has only the shared steps, and may crowd the precursor's own O, N or Si differently, so either result may be false. In the model all sites are alike, and each fragment and top has the best place that was found, so on this face every site can act as the step's edge, and the terraces have no paths of their own. As the precursor lands, a ligand already lets go of much of its hold on the metal, so its binding includes that, and its first barriers aren't those of the whole molecule. Whether a search finds such a form is partly chance, and can make similar precursors' binding differ by over 2 eV. The precursor's carbon has no sink in the model's main runs, so any that stays shuts the face, and limits the growth by assumption. A lack of deposition by the precursor alone, or a window's upper end, is therefore no sign that it's stable."}, {"member": "Ru(dmbd)(CO)3", "note": "Perhaps lower in rev-vdW-DF2, r²SCAN+rVV10, optB88-vdW and RPBE. In the model all sites are alike, and each fragment and top has the best place that was found, so on this face every site can act as the step's edge, and the terraces have no paths of their own. As the precursor lands, a ligand already lets go of much of its hold on the metal, so its binding includes that, and its first barriers aren't those of the whole molecule. Whether a search finds such a form is partly chance, and can make similar precursors' binding differ by over 2 eV. The precursor's carbon has no sink in the model's main runs, so any that stays shuts the face, and limits the growth by assumption. A lack of deposition by the precursor alone, or a window's upper end, is therefore no sign that it's stable. In the other limit, if its carbon can also become graphite with no barrier, which may be too easy, the precursor alone first goes on depositing at 200 °C in rev-vdW-DF2."}, {"member": "Ru(dmpd)2", "note": "Perhaps lower in rev-vdW-DF2, r²SCAN+rVV10, optB88-vdW and RPBE. In the model all sites are alike, and each fragment and top has the best place that was found, so on this face every site can act as the step's edge, and the terraces have no paths of their own. As the precursor lands, a ligand already lets go of much of its hold on the metal, so its binding includes that, and its first barriers aren't those of the whole molecule. Whether a search finds such a form is partly chance, and can make similar precursors' binding differ by over 2 eV. The precursor's carbon has no sink in the model's main runs, so any that stays shuts the face, and limits the growth by assumption. A lack of deposition by the precursor alone, or a window's upper end, is therefore no sign that it's stable."}, {"member": "Ru(tmm)(CO)3", "note": "Perhaps lower in rev-vdW-DF2, r²SCAN+rVV10, optB88-vdW and RPBE. In the model all sites are alike, and each fragment and top has the best place that was found, so on this face every site can act as the step's edge, and the terraces have no paths of their own. As the precursor lands, a ligand already lets go of much of its hold on the metal, so its binding includes that, and its first barriers aren't those of the whole molecule. Whether a search finds such a form is partly chance, and can make similar precursors' binding differ by over 2 eV. The precursor's carbon has no sink in the model's main runs, so any that stays shuts the face, and limits the growth by assumption. A lack of deposition by the precursor alone, or a window's upper end, is therefore no sign that it's stable."}, {"member": "RuCp2", "note": "Perhaps lower in rev-vdW-DF2, r²SCAN+rVV10, optB88-vdW and RPBE. In the model all sites are alike, and each fragment and top has the best place that was found, so on this face every site can act as the step's edge, and the terraces have no paths of their own. As the precursor lands, a ligand already lets go of much of its hold on the metal, so its binding includes that, and its first barriers aren't those of the whole molecule. Whether a search finds such a form is partly chance, and can make similar precursors' binding differ by over 2 eV. The precursor's carbon has no sink in the model's main runs, so any that stays shuts the face, and limits the growth by assumption. A lack of deposition by the precursor alone, or a window's upper end, is therefore no sign that it's stable."}]}, {"quantity": "the lowest temperature at which the precursor by itself goes on depositing if its carbon can also become graphite with no barrier, in K", "methods_and_checks": ["Our own mean-field simulations of thermal ALD on one face of the film, every 25 °C from 50 to 650 °C, with rate constants from plane-wave DFT: rev-vdW-DF2's structures and vibrations, and each functional's single points. The model has only the film's own surface and buries free carbon only where a quantity says so, so it can miss the decomposition that ends a real window. It assumes that by-products never return, so that an uphill cycle can run, that a dose of Si or B limits itself, and that just one layer of a compound film can react in a cycle, and mixes freely. It also assumes that H and a co-reactant's own species don't crowd the precursor's, though in DFT's layers they do. Many windows rest on that, so a note gives rev-vdW-DF2's value with shared crowding where it differs. Each cycle has its own list of steps, whose choice can change a carbon-bearing precursor's growth hundreds of times, and decide whether there is any. A full layer can jam, since a step's products need their whole size in it, which can give a false lack of growth. Growth can be very sensitive to those sizes: making one residue 7% smaller cut one cycle's a hundredfold, and giving fragments that differ only in H their own sizes, in place of one, moved some onsets by over 200 K, in several functionals alike. Growth counts as the film's where it's near its composition, the precursor doesn't go on depositing with its residues, and no one foreign solid stays favoured, with over one atom a nm² of its foreign elements on the face, through all the doses (in unlimited growth, the precursor's) of the last cycle, or of most of the last ones where they swing. One usually is after some dose, so a real film may be impure. Growth doesn't count as self-limited where a longer dose of the precursor, or of a co-reactant with Al or Zn, was found to raise the deposit steeply, to several layers. All four functionals put every checked deposition from a halide, a carbonyl or RuO4 too far uphill, by about half of its enthalpy's mean size, so a lack of growth, or etching, may be false even where they agree. This model missed our pass mark against published processes (70% of each outcome right, and temperatures within 50 K, better than guessing their median and 75% in order). So did an earlier version, whose cases guided its changes. It ran at its own doses, on flat faces, and is fitted to no case, but wasn't built blind to any. Growth counted, self-limited or not, at any temperature that the paper tried, unless one foreign solid stayed favoured. The figures are rev-vdW-DF2's. Its new cases are too few for a pass. Of 6 processes that grew the metal, it grew it in 3, but all of those are just old cases with one more dose. In 6 that grew an oxide or a nitride, it grew no metal, but nothing else either. For 7 precursors, its temperatures of decomposition were a mean 219 K from the published ones (42% of the absolute temperature; +162 K with its sign), or 120 K (23%; +40 K) if their carbon can become graphite, against 85 K for guessing their median. Many of the published ones are only upper bounds, and one is disputed. On the old cases, which are no test of the changes, it grew the metal in 19 of the 24 that did (RPBE in 4, and rev-vdW-DF2 in 2 if every adsorbate crowds every other), and wrongly in 3 of the 11 that didn't. It was off by 78 K (16%; +58 K) in 18 lowest reported temperatures of growth, against 47 K for guessing, and by 267 K (50%; +255 K) in 8 of decomposition, or 126 K (24%; +37 K) with graphite, against 86 K. Temperatures outside 50 to 650 °C count as those ends, and without graphite 9 of the 15 precursors didn't decompose below 650 °C. Most of the processes that grew the metal burn the ligands of Ru, Rh or Ir, and none confirms the model's growth from a chloride, or of a silicide or an aluminide. The model also missed our pass mark on published processes for Co, Cu, Ni, Pt, W and four nitrides, with no silicide or aluminide among them. They were listed beforehand, but the model was then changed after runs on closely related cycles, and a few weren't calculated. In rev-vdW-DF2 it grew the metal in 13 of 15 that did (7 if every adsorbate crowds every other, and 4 in RPBE), though two of those were only a Cu precursor's own decomposition. The count stayed at 13 until more of nitrogen's steps were added, which made it 14, but that came after these results had been seen, so the gain is no test. It grew the metal in just 2 of 12 more that had been set aside as poorer tests. It grew a conducting nitride in 2 of 10 that did, and only from 450 °C. Of 28 that gave an oxide, another nitride or nothing, it wrongly grew the conductor in 11 (4 with that crowding), and nothing in 14. With O₂ or O₃ as the only co-reactant, all 12 processes of Co, Cu, Ni and W really gave oxides, but it gave the metal in 7. It was off by a mean 122 K (23% of the absolute temperature; +89 K with its sign) in 11 lowest reported temperatures of growth, most of all on the nitrides, against 79 K for guessing their median. In 11 temperatures of decomposition, many only bounds and none on Cu or Ni, it was off by 264 K (51%; +264 K), or 135 K (26%; +84 K) with graphite, against 66 K. Those figures count as 650 °C the 2 that didn't grow below that, and the 7 that didn't decompose (1 with graphite)."], "members": [{"member": "Ru(C2H5)Cp(CO)2", "note": "In the model all sites are alike, and each fragment and top has the best place that was found, so on this face every site can act as the step's edge, and the terraces have no paths of their own. As the precursor lands, a ligand already lets go of much of its hold on the metal, so its binding includes that, and its first barriers aren't those of the whole molecule. Whether a search finds such a form is partly chance, and can make similar precursors' binding differ by over 2 eV. The precursor's carbon has no sink in the model's main runs, so any that stays shuts the face, and limits the growth by assumption. A lack of deposition by the precursor alone, or a window's upper end, is therefore no sign that it's stable.", "rev-vdW-DF2": 573.0, "r²SCAN+rVV10": 623.0, "optB88-vdW": 573.0}, {"member": "Ru(C6H6)(chd)", "note": "That run has only the shared steps, and may crowd the precursor's own O, N or Si differently, so either result may be false. In the model all sites are alike, and each fragment and top has the best place that was found, so on this face every site can act as the step's edge, and the terraces have no paths of their own. As the precursor lands, a ligand already lets go of much of its hold on the metal, so its binding includes that, and its first barriers aren't those of the whole molecule. Whether a search finds such a form is partly chance, and can make similar precursors' binding differ by over 2 eV. The precursor's carbon has no sink in the model's main runs, so any that stays shuts the face, and limits the growth by assumption. A lack of deposition by the precursor alone, or a window's upper end, is therefore no sign that it's stable.", "rev-vdW-DF2": 573.0, "r²SCAN+rVV10": 623.0, "optB88-vdW": 573.0, "RPBE": 498.0}, {"member": "Ru(CH2CHCHCH2)(PhEt)", "note": "No temperature can be given in r²SCAN+rVV10. With shared crowding, 423 K. That run has only the shared steps, and may crowd the precursor's own O, N or Si differently, so either result may be false. In the model all sites are alike, and each fragment and top has the best place that was found, so on this face every site can act as the step's edge, and the terraces have no paths of their own. As the precursor lands, a ligand already lets go of much of its hold on the metal, so its binding includes that, and its first barriers aren't those of the whole molecule. Whether a search finds such a form is partly chance, and can make similar precursors' binding differ by over 2 eV. The precursor's carbon has no sink in the model's main runs, so any that stays shuts the face, and limits the growth by assumption. A lack of deposition by the precursor alone, or a window's upper end, is therefore no sign that it's stable. In the other limit, if its carbon can also become graphite with no barrier, which may be too easy, the precursor alone first goes on depositing at 625 °C in rev-vdW-DF2.", "rev-vdW-DF2": 898.0, "optB88-vdW": 473.0, "RPBE": 473.0}, {"member": "Ru(EtCp)(dmpd)", "note": "In the model all sites are alike, and each fragment and top has the best place that was found, so on this face every site can act as the step's edge, and the terraces have no paths of their own. As the precursor lands, a ligand already lets go of much of its hold on the metal, so its binding includes that, and its first barriers aren't those of the whole molecule. Whether a search finds such a form is partly chance, and can make similar precursors' binding differ by over 2 eV. The precursor's carbon has no sink in the model's main runs, so any that stays shuts the face, and limits the growth by assumption. A lack of deposition by the precursor alone, or a window's upper end, is therefore no sign that it's stable.", "r²SCAN+rVV10": 598.0, "optB88-vdW": 573.0}, {"member": "Ru(EtCp)2", "note": "In the model all sites are alike, and each fragment and top has the best place that was found, so on this face every site can act as the step's edge, and the terraces have no paths of their own. As the precursor lands, a ligand already lets go of much of its hold on the metal, so its binding includes that, and its first barriers aren't those of the whole molecule. Whether a search finds such a form is partly chance, and can make similar precursors' binding differ by over 2 eV. The precursor's carbon has no sink in the model's main runs, so any that stays shuts the face, and limits the growth by assumption. A lack of deposition by the precursor alone, or a window's upper end, is therefore no sign that it's stable.", "rev-vdW-DF2": 573.0, "r²SCAN+rVV10": 623.0, "optB88-vdW": 573.0, "RPBE": 773.0}, {"member": "Ru(Me-amd)2(CO)2", "note": "With shared crowding, 348 K. In the model all sites are alike, and each fragment and top has the best place that was found, so on this face every site can act as the step's edge, and the terraces have no paths of their own. As the precursor lands, a ligand already lets go of much of its hold on the metal, so its binding includes that, and its first barriers aren't those of the whole molecule. Whether a search finds such a form is partly chance, and can make similar precursors' binding differ by over 2 eV. The precursor's carbon has no sink in the model's main runs, so any that stays shuts the face, and limits the growth by assumption. A lack of deposition by the precursor alone, or a window's upper end, is therefore no sign that it's stable.", "r²SCAN+rVV10": 423.0, "optB88-vdW": 448.0}, {"member": "Ru(PhEt)(chd)", "note": "In the model all sites are alike, and each fragment and top has the best place that was found, so on this face every site can act as the step's edge, and the terraces have no paths of their own. As the precursor lands, a ligand already lets go of much of its hold on the metal, so its binding includes that, and its first barriers aren't those of the whole molecule. Whether a search finds such a form is partly chance, and can make similar precursors' binding differ by over 2 eV. The precursor's carbon has no sink in the model's main runs, so any that stays shuts the face, and limits the growth by assumption. A lack of deposition by the precursor alone, or a window's upper end, is therefore no sign that it's stable.", "optB88-vdW": 423.0, "RPBE": 473.0}, {"member": "Ru(acac)2(CO)2", "note": "No temperature can be given in RPBE. In the model all sites are alike, and each fragment and top has the best place that was found, so on this face every site can act as the step's edge, and the terraces have no paths of their own. The precursor's carbon has no sink in the model's main runs, so any that stays shuts the face, and limits the growth by assumption. A lack of deposition by the precursor alone, or a window's upper end, is therefore no sign that it's stable.", "rev-vdW-DF2": 523.0, "optB88-vdW": 523.0}, {"member": "Ru(acac)3", "note": "No temperature can be given in RPBE. In the model all sites are alike, and each fragment and top has the best place that was found, so on this face every site can act as the step's edge, and the terraces have no paths of their own. As the precursor lands, a ligand already lets go of much of its hold on the metal, so its binding includes that, and its first barriers aren't those of the whole molecule. Whether a search finds such a form is partly chance, and can make similar precursors' binding differ by over 2 eV. The precursor's carbon has no sink in the model's main runs, so any that stays shuts the face, and limits the growth by assumption. A lack of deposition by the precursor alone, or a window's upper end, is therefore no sign that it's stable.", "rev-vdW-DF2": 523.0, "optB88-vdW": 523.0}, {"member": "Ru(chd)(CO)3", "note": "Perhaps lower in rev-vdW-DF2, optB88-vdW and RPBE. In the model all sites are alike, and each fragment and top has the best place that was found, so on this face every site can act as the step's edge, and the terraces have no paths of their own. As the precursor lands, a ligand already lets go of much of its hold on the metal, so its binding includes that, and its first barriers aren't those of the whole molecule. Whether a search finds such a form is partly chance, and can make similar precursors' binding differ by over 2 eV. The precursor's carbon has no sink in the model's main runs, so any that stays shuts the face, and limits the growth by assumption. A lack of deposition by the precursor alone, or a window's upper end, is therefore no sign that it's stable. In the other limit, if its carbon can also become graphite with no barrier, which may be too easy, the precursor alone first goes on depositing at 50 °C in rev-vdW-DF2. Near or below the simulated amounts of O*, DFT's layers rebuild the face or react, so their saturation is unsure, and a real face may go on reacting.", "r²SCAN+rVV10": 348.0}, {"member": "Ru(cymene)(chd)", "note": "With shared crowding, 423 K. That run has only the shared steps, and may crowd the precursor's own O, N or Si differently, so either result may be false. In the model all sites are alike, and each fragment and top has the best place that was found, so on this face every site can act as the step's edge, and the terraces have no paths of their own. As the precursor lands, a ligand already lets go of much of its hold on the metal, so its binding includes that, and its first barriers aren't those of the whole molecule. Whether a search finds such a form is partly chance, and can make similar precursors' binding differ by over 2 eV. The precursor's carbon has no sink in the model's main runs, so any that stays shuts the face, and limits the growth by assumption. A lack of deposition by the precursor alone, or a window's upper end, is therefore no sign that it's stable.", "rev-vdW-DF2": 498.0, "optB88-vdW": 448.0}, {"member": "Ru(dmbd)(CO)3", "note": "With shared crowding, 448 K. In the model all sites are alike, and each fragment and top has the best place that was found, so on this face every site can act as the step's edge, and the terraces have no paths of their own. As the precursor lands, a ligand already lets go of much of its hold on the metal, so its binding includes that, and its first barriers aren't those of the whole molecule. Whether a search finds such a form is partly chance, and can make similar precursors' binding differ by over 2 eV. The precursor's carbon has no sink in the model's main runs, so any that stays shuts the face, and limits the growth by assumption. A lack of deposition by the precursor alone, or a window's upper end, is therefore no sign that it's stable. In the other limit, if its carbon can also become graphite with no barrier, which may be too easy, the precursor alone first goes on depositing at 200 °C in rev-vdW-DF2.", "rev-vdW-DF2": 473.0, "r²SCAN+rVV10": 498.0, "optB88-vdW": 473.0, "RPBE": 473.0}, {"member": "Ru(dmpd)2", "note": "In the model all sites are alike, and each fragment and top has the best place that was found, so on this face every site can act as the step's edge, and the terraces have no paths of their own. As the precursor lands, a ligand already lets go of much of its hold on the metal, so its binding includes that, and its first barriers aren't those of the whole molecule. Whether a search finds such a form is partly chance, and can make similar precursors' binding differ by over 2 eV. The precursor's carbon has no sink in the model's main runs, so any that stays shuts the face, and limits the growth by assumption. A lack of deposition by the precursor alone, or a window's upper end, is therefore no sign that it's stable.", "rev-vdW-DF2": 448.0, "r²SCAN+rVV10": 498.0, "optB88-vdW": 473.0, "RPBE": 473.0}, {"member": "Ru(tmm)(CO)3", "note": "With shared crowding, 473 K. In the model all sites are alike, and each fragment and top has the best place that was found, so on this face every site can act as the step's edge, and the terraces have no paths of their own. As the precursor lands, a ligand already lets go of much of its hold on the metal, so its binding includes that, and its first barriers aren't those of the whole molecule. Whether a search finds such a form is partly chance, and can make similar precursors' binding differ by over 2 eV. The precursor's carbon has no sink in the model's main runs, so any that stays shuts the face, and limits the growth by assumption. A lack of deposition by the precursor alone, or a window's upper end, is therefore no sign that it's stable.", "r²SCAN+rVV10": 423.0}, {"member": "RuCp2", "note": "In the model all sites are alike, and each fragment and top has the best place that was found, so on this face every site can act as the step's edge, and the terraces have no paths of their own. As the precursor lands, a ligand already lets go of much of its hold on the metal, so its binding includes that, and its first barriers aren't those of the whole molecule. Whether a search finds such a form is partly chance, and can make similar precursors' binding differ by over 2 eV. The precursor's carbon has no sink in the model's main runs, so any that stays shuts the face, and limits the growth by assumption. A lack of deposition by the precursor alone, or a window's upper end, is therefore no sign that it's stable.", "rev-vdW-DF2": 573.0, "r²SCAN+rVV10": 623.0, "optB88-vdW": 573.0, "RPBE": 573.0}]}, {"quantity": "the width of the film's window of self-limited growth up to 400 °C, in K (25 for each temperature in it)", "methods_and_checks": ["Our own mean-field simulations of thermal ALD on one face of the film, every 25 °C from 50 to 650 °C, with rate constants from plane-wave DFT: rev-vdW-DF2's structures and vibrations, and each functional's single points. The model has only the film's own surface and buries free carbon only where a quantity says so, so it can miss the decomposition that ends a real window. It assumes that by-products never return, so that an uphill cycle can run, that a dose of Si or B limits itself, and that just one layer of a compound film can react in a cycle, and mixes freely. It also assumes that H and a co-reactant's own species don't crowd the precursor's, though in DFT's layers they do. Many windows rest on that, so a note gives rev-vdW-DF2's value with shared crowding where it differs. Each cycle has its own list of steps, whose choice can change a carbon-bearing precursor's growth hundreds of times, and decide whether there is any. A full layer can jam, since a step's products need their whole size in it, which can give a false lack of growth. Growth can be very sensitive to those sizes: making one residue 7% smaller cut one cycle's a hundredfold, and giving fragments that differ only in H their own sizes, in place of one, moved some onsets by over 200 K, in several functionals alike. Growth counts as the film's where it's near its composition, the precursor doesn't go on depositing with its residues, and no one foreign solid stays favoured, with over one atom a nm² of its foreign elements on the face, through all the doses (in unlimited growth, the precursor's) of the last cycle, or of most of the last ones where they swing. One usually is after some dose, so a real film may be impure. Growth doesn't count as self-limited where a longer dose of the precursor, or of a co-reactant with Al or Zn, was found to raise the deposit steeply, to several layers. All four functionals put every checked deposition from a halide, a carbonyl or RuO4 too far uphill, by about half of its enthalpy's mean size, so a lack of growth, or etching, may be false even where they agree. This model missed our pass mark against published processes (70% of each outcome right, and temperatures within 50 K, better than guessing their median and 75% in order). So did an earlier version, whose cases guided its changes. It ran at its own doses, on flat faces, and is fitted to no case, but wasn't built blind to any. Growth counted, self-limited or not, at any temperature that the paper tried, unless one foreign solid stayed favoured. The figures are rev-vdW-DF2's. Its new cases are too few for a pass. Of 6 processes that grew the metal, it grew it in 3, but all of those are just old cases with one more dose. In 6 that grew an oxide or a nitride, it grew no metal, but nothing else either. For 7 precursors, its temperatures of decomposition were a mean 219 K from the published ones (42% of the absolute temperature; +162 K with its sign), or 120 K (23%; +40 K) if their carbon can become graphite, against 85 K for guessing their median. Many of the published ones are only upper bounds, and one is disputed. On the old cases, which are no test of the changes, it grew the metal in 19 of the 24 that did (RPBE in 4, and rev-vdW-DF2 in 2 if every adsorbate crowds every other), and wrongly in 3 of the 11 that didn't. It was off by 78 K (16%; +58 K) in 18 lowest reported temperatures of growth, against 47 K for guessing, and by 267 K (50%; +255 K) in 8 of decomposition, or 126 K (24%; +37 K) with graphite, against 86 K. Temperatures outside 50 to 650 °C count as those ends, and without graphite 9 of the 15 precursors didn't decompose below 650 °C. Most of the processes that grew the metal burn the ligands of Ru, Rh or Ir, and none confirms the model's growth from a chloride, or of a silicide or an aluminide. The model also missed our pass mark on published processes for Co, Cu, Ni, Pt, W and four nitrides, with no silicide or aluminide among them. They were listed beforehand, but the model was then changed after runs on closely related cycles, and a few weren't calculated. In rev-vdW-DF2 it grew the metal in 13 of 15 that did (7 if every adsorbate crowds every other, and 4 in RPBE), though two of those were only a Cu precursor's own decomposition. The count stayed at 13 until more of nitrogen's steps were added, which made it 14, but that came after these results had been seen, so the gain is no test. It grew the metal in just 2 of 12 more that had been set aside as poorer tests. It grew a conducting nitride in 2 of 10 that did, and only from 450 °C. Of 28 that gave an oxide, another nitride or nothing, it wrongly grew the conductor in 11 (4 with that crowding), and nothing in 14. With O₂ or O₃ as the only co-reactant, all 12 processes of Co, Cu, Ni and W really gave oxides, but it gave the metal in 7. It was off by a mean 122 K (23% of the absolute temperature; +89 K with its sign) in 11 lowest reported temperatures of growth, most of all on the nitrides, against 79 K for guessing their median. In 11 temperatures of decomposition, many only bounds and none on Cu or Ni, it was off by 264 K (51%; +264 K), or 135 K (26%; +84 K) with graphite, against 66 K. Those figures count as 650 °C the 2 that didn't grow below that, and the 7 that didn't decompose (1 with graphite)."], "members": [{"member": "Ru(C2H5)Cp(CO)2", "note": "With shared crowding, 200 K. The model keeps such atoms on top, for another dose to remove, so a real film may be less pure, or that solid. In the model all sites are alike, and each fragment and top has the best place that was found, so on this face every site can act as the step's edge, and the terraces have no paths of their own. As the precursor lands, a ligand already lets go of much of its hold on the metal, so its binding includes that, and its first barriers aren't those of the whole molecule. Whether a search finds such a form is partly chance, and can make similar precursors' binding differ by over 2 eV. The precursor's carbon has no sink in the model's main runs, so any that stays shuts the face, and limits the growth by assumption. A lack of deposition by the precursor alone, or a window's upper end, is therefore no sign that it's stable. RuO2 or RuO3 leaves as fast as its vapour pressure in the model allows at 550 to 650 °C in rev-vdW-DF2; 600 to 650 °C in r²SCAN+rVV10; 525 to 650 °C in optB88-vdW; 400 to 600 °C in RPBE. That rate is an upper bound, and the pressure can be several powers of ten off, so any etching, onset or end of growth there is unsure.", "r²SCAN+rVV10": 250.0, "optB88-vdW": 250.0}, {"member": "Ru(C6H6)(chd)", "note": "With shared crowding, 0 K. The model keeps such atoms on top, for another dose to remove, so a real film may be less pure, or that solid. That run has only the shared steps, and may crowd the precursor's own O, N or Si differently, so either result may be false. In the model all sites are alike, and each fragment and top has the best place that was found, so on this face every site can act as the step's edge, and the terraces have no paths of their own. As the precursor lands, a ligand already lets go of much of its hold on the metal, so its binding includes that, and its first barriers aren't those of the whole molecule. Whether a search finds such a form is partly chance, and can make similar precursors' binding differ by over 2 eV. The precursor's carbon has no sink in the model's main runs, so any that stays shuts the face, and limits the growth by assumption. A lack of deposition by the precursor alone, or a window's upper end, is therefore no sign that it's stable. RuO2 or RuO3 leaves as fast as its vapour pressure in the model allows at 550 to 650 °C in rev-vdW-DF2; 600 to 650 °C in r²SCAN+rVV10; 525 to 650 °C in optB88-vdW; 400 to 600 °C in RPBE. That rate is an upper bound, and the pressure can be several powers of ten off, so any etching, onset or end of growth there is unsure. Only thresholds tell the two apart, so it may still rise in step with the dose. Such swings need the model's uniform layer, and may not be real.", "r²SCAN+rVV10": 75.0, "optB88-vdW": 75.0}, {"member": "Ru(CH2CHCHCH2)(PhEt)", "note": "The model keeps such atoms on top, for another dose to remove, so a real film may be less pure, or that solid. That run has only the shared steps, and may crowd the precursor's own O, N or Si differently, so either result may be false. In the model all sites are alike, and each fragment and top has the best place that was found, so on this face every site can act as the step's edge, and the terraces have no paths of their own. As the precursor lands, a ligand already lets go of much of its hold on the metal, so its binding includes that, and its first barriers aren't those of the whole molecule. Whether a search finds such a form is partly chance, and can make similar precursors' binding differ by over 2 eV. The precursor's carbon has no sink in the model's main runs, so any that stays shuts the face, and limits the growth by assumption. A lack of deposition by the precursor alone, or a window's upper end, is therefore no sign that it's stable. In the other limit, if its carbon can also become graphite with no barrier, which may be too easy, the precursor alone first goes on depositing at 625 °C in rev-vdW-DF2. RuO2 or RuO3 leaves as fast as its vapour pressure in the model allows at 550 to 650 °C in rev-vdW-DF2; 600 to 650 °C in r²SCAN+rVV10; 525 to 650 °C in optB88-vdW; 400 to 600 °C in RPBE. That rate is an upper bound, and the pressure can be several powers of ten off, so any etching, onset or end of growth there is unsure.", "r²SCAN+rVV10": 250.0, "optB88-vdW": 325.0}, {"member": "Ru(EtCp)(dmpd)", "note": "The model keeps such atoms on top, for another dose to remove, so a real film may be less pure, or that solid. In the model all sites are alike, and each fragment and top has the best place that was found, so on this face every site can act as the step's edge, and the terraces have no paths of their own. As the precursor lands, a ligand already lets go of much of its hold on the metal, so its binding includes that, and its first barriers aren't those of the whole molecule. Whether a search finds such a form is partly chance, and can make similar precursors' binding differ by over 2 eV. The precursor's carbon has no sink in the model's main runs, so any that stays shuts the face, and limits the growth by assumption. A lack of deposition by the precursor alone, or a window's upper end, is therefore no sign that it's stable. RuO2 or RuO3 leaves as fast as its vapour pressure in the model allows at 550 to 650 °C in rev-vdW-DF2; 600 to 650 °C in r²SCAN+rVV10; 525 to 650 °C in optB88-vdW; 400 to 600 °C in RPBE. That rate is an upper bound, and the pressure can be several powers of ten off, so any etching, onset or end of growth there is unsure. Such swings need the model's uniform layer, and may not be real.", "r²SCAN+rVV10": 250.0, "optB88-vdW": 250.0}, {"member": "Ru(EtCp)2", "note": "The model keeps such atoms on top, for another dose to remove, so a real film may be less pure, or that solid. In the model all sites are alike, and each fragment and top has the best place that was found, so on this face every site can act as the step's edge, and the terraces have no paths of their own. As the precursor lands, a ligand already lets go of much of its hold on the metal, so its binding includes that, and its first barriers aren't those of the whole molecule. Whether a search finds such a form is partly chance, and can make similar precursors' binding differ by over 2 eV. The precursor's carbon has no sink in the model's main runs, so any that stays shuts the face, and limits the growth by assumption. A lack of deposition by the precursor alone, or a window's upper end, is therefore no sign that it's stable. RuO2 or RuO3 leaves as fast as its vapour pressure in the model allows at 550 to 650 °C in rev-vdW-DF2; 600 to 650 °C in r²SCAN+rVV10; 525 to 650 °C in optB88-vdW; 400 to 600 °C in RPBE. That rate is an upper bound, and the pressure can be several powers of ten off, so any etching, onset or end of growth there is unsure. Up to 400 °C the film is etched as RuO4 in only some functionals (200 to 400 °C in RPBE), so that may be their error.", "r²SCAN+rVV10": 225.0, "optB88-vdW": 250.0}, {"member": "Ru(Me-amd)2(CO)2", "note": "With shared crowding, 0 K. The precursor's own deposition leaves 50 K of rev-vdW-DF2's window if its carbon can also become graphite with no barrier. The model keeps such atoms on top, for another dose to remove, so a real film may be less pure, or that solid. In the model all sites are alike, and each fragment and top has the best place that was found, so on this face every site can act as the step's edge, and the terraces have no paths of their own. As the precursor lands, a ligand already lets go of much of its hold on the metal, so its binding includes that, and its first barriers aren't those of the whole molecule. Whether a search finds such a form is partly chance, and can make similar precursors' binding differ by over 2 eV. The precursor's carbon has no sink in the model's main runs, so any that stays shuts the face, and limits the growth by assumption. A lack of deposition by the precursor alone, or a window's upper end, is therefore no sign that it's stable. RuO2 or RuO3 leaves as fast as its vapour pressure in the model allows at 550 to 650 °C in rev-vdW-DF2; 600 to 650 °C in r²SCAN+rVV10; 525 to 650 °C in optB88-vdW; 400 to 600 °C in RPBE. That rate is an upper bound, and the pressure can be several powers of ten off, so any etching, onset or end of growth there is unsure. Only thresholds tell the two apart, so it may still rise in step with the dose.", "r²SCAN+rVV10": 275.0, "optB88-vdW": 250.0}, {"member": "Ru(PhEt)(chd)", "note": "In the model all sites are alike, and each fragment and top has the best place that was found, so on this face every site can act as the step's edge, and the terraces have no paths of their own. As the precursor lands, a ligand already lets go of much of its hold on the metal, so its binding includes that, and its first barriers aren't those of the whole molecule. Whether a search finds such a form is partly chance, and can make similar precursors' binding differ by over 2 eV. The precursor's carbon has no sink in the model's main runs, so any that stays shuts the face, and limits the growth by assumption. A lack of deposition by the precursor alone, or a window's upper end, is therefore no sign that it's stable. RuO2 or RuO3 leaves as fast as its vapour pressure in the model allows at 550 to 650 °C in rev-vdW-DF2; 600 to 650 °C in r²SCAN+rVV10; 525 to 650 °C in optB88-vdW; 400 to 600 °C in RPBE. That rate is an upper bound, and the pressure can be several powers of ten off, so any etching, onset or end of growth there is unsure. Only thresholds tell the two apart, so it may still rise in step with the dose. Such swings need the model's uniform layer, and may not be real.", "r²SCAN+rVV10": 75.0, "optB88-vdW": 25.0}, {"member": "Ru(acac)2(CO)2", "note": "The precursor's own deposition leaves 75 K of rev-vdW-DF2's window if its carbon can also become graphite with no barrier. The model keeps such atoms on top, for another dose to remove, so a real film may be less pure, or that solid. In the model all sites are alike, and each fragment and top has the best place that was found, so on this face every site can act as the step's edge, and the terraces have no paths of their own. The precursor's carbon has no sink in the model's main runs, so any that stays shuts the face, and limits the growth by assumption. A lack of deposition by the precursor alone, or a window's upper end, is therefore no sign that it's stable. RuO2 or RuO3 leaves as fast as its vapour pressure in the model allows at 550 to 650 °C in rev-vdW-DF2; 600 to 650 °C in r²SCAN+rVV10; 525 to 650 °C in optB88-vdW; 400 to 600 °C in RPBE. That rate is an upper bound, and the pressure can be several powers of ten off, so any etching, onset or end of growth there is unsure.", "r²SCAN+rVV10": 250.0, "optB88-vdW": 250.0}, {"member": "Ru(acac)3", "note": "The model keeps such atoms on top, for another dose to remove, so a real film may be less pure, or that solid. In the model all sites are alike, and each fragment and top has the best place that was found, so on this face every site can act as the step's edge, and the terraces have no paths of their own. As the precursor lands, a ligand already lets go of much of its hold on the metal, so its binding includes that, and its first barriers aren't those of the whole molecule. Whether a search finds such a form is partly chance, and can make similar precursors' binding differ by over 2 eV. The precursor's carbon has no sink in the model's main runs, so any that stays shuts the face, and limits the growth by assumption. A lack of deposition by the precursor alone, or a window's upper end, is therefore no sign that it's stable. RuO2 or RuO3 leaves as fast as its vapour pressure in the model allows at 550 to 650 °C in rev-vdW-DF2; 600 to 650 °C in r²SCAN+rVV10; 525 to 650 °C in optB88-vdW; 400 to 600 °C in RPBE. That rate is an upper bound, and the pressure can be several powers of ten off, so any etching, onset or end of growth there is unsure.", "r²SCAN+rVV10": 250.0, "optB88-vdW": 250.0}, {"member": "Ru(chd)(CO)3", "note": "With shared crowding, 0 K. At 50 °C rev-vdW-DF2 favours solid C after Ru(chd)(CO)3, by 0.33 eV an atom; and RuO2 after O3, by 0.89 eV an atom. The model keeps such atoms on top, for another dose to remove, so a real film may be less pure, or that solid. In the model all sites are alike, and each fragment and top has the best place that was found, so on this face every site can act as the step's edge, and the terraces have no paths of their own. As the precursor lands, a ligand already lets go of much of its hold on the metal, so its binding includes that, and its first barriers aren't those of the whole molecule. Whether a search finds such a form is partly chance, and can make similar precursors' binding differ by over 2 eV. The precursor's carbon has no sink in the model's main runs, so any that stays shuts the face, and limits the growth by assumption. A lack of deposition by the precursor alone, or a window's upper end, is therefore no sign that it's stable. In the other limit, if its carbon can also become graphite with no barrier, which may be too easy, the precursor alone first goes on depositing at 50 °C in rev-vdW-DF2. RuO2 or RuO3 leaves as fast as its vapour pressure in the model allows at 550 to 650 °C in rev-vdW-DF2; 600 to 650 °C in r²SCAN+rVV10; 525 to 650 °C in optB88-vdW; 400 to 600 °C in RPBE. That rate is an upper bound, and the pressure can be several powers of ten off, so any etching, onset or end of growth there is unsure. Near or below the simulated amounts of O*, DFT's layers rebuild the face or react, so their saturation is unsure, and a real face may go on reacting.", "r²SCAN+rVV10": 25.0, "optB88-vdW": 0.0}, {"member": "Ru(cymene)(chd)", "note": "With shared crowding, 50 K. The model keeps such atoms on top, for another dose to remove, so a real film may be less pure, or that solid. That run has only the shared steps, and may crowd the precursor's own O, N or Si differently, so either result may be false. In the model all sites are alike, and each fragment and top has the best place that was found, so on this face every site can act as the step's edge, and the terraces have no paths of their own. As the precursor lands, a ligand already lets go of much of its hold on the metal, so its binding includes that, and its first barriers aren't those of the whole molecule. Whether a search finds such a form is partly chance, and can make similar precursors' binding differ by over 2 eV. The precursor's carbon has no sink in the model's main runs, so any that stays shuts the face, and limits the growth by assumption. A lack of deposition by the precursor alone, or a window's upper end, is therefore no sign that it's stable. RuO2 or RuO3 leaves as fast as its vapour pressure in the model allows at 550 to 650 °C in rev-vdW-DF2; 600 to 650 °C in r²SCAN+rVV10; 525 to 650 °C in optB88-vdW; 400 to 600 °C in RPBE. That rate is an upper bound, and the pressure can be several powers of ten off, so any etching, onset or end of growth there is unsure. Growth counts as self-limited at 350 to 450 °C in rev-vdW-DF2; 375 to 425 and 550 °C in optB88-vdW, though it's unlimited at a lower temperature. Only thresholds tell the two apart, so it may still rise in step with the dose. Up to 400 °C the film is etched as RuO4 in only some functionals (400 °C in RPBE), so that may be their error.", "r²SCAN+rVV10": 150.0, "optB88-vdW": 50.0}, {"member": "Ru(dmbd)(CO)3", "note": "The precursor's own deposition leaves 75 K of rev-vdW-DF2's window if its carbon can also become graphite with no barrier. The model keeps such atoms on top, for another dose to remove, so a real film may be less pure, or that solid. In the model all sites are alike, and each fragment and top has the best place that was found, so on this face every site can act as the step's edge, and the terraces have no paths of their own. As the precursor lands, a ligand already lets go of much of its hold on the metal, so its binding includes that, and its first barriers aren't those of the whole molecule. Whether a search finds such a form is partly chance, and can make similar precursors' binding differ by over 2 eV. The precursor's carbon has no sink in the model's main runs, so any that stays shuts the face, and limits the growth by assumption. A lack of deposition by the precursor alone, or a window's upper end, is therefore no sign that it's stable. In the other limit, if its carbon can also become graphite with no barrier, which may be too easy, the precursor alone first goes on depositing at 200 °C in rev-vdW-DF2. RuO2 or RuO3 leaves as fast as its vapour pressure in the model allows at 550 to 650 °C in rev-vdW-DF2; 600 to 650 °C in r²SCAN+rVV10; 525 to 650 °C in optB88-vdW; 400 to 600 °C in RPBE. That rate is an upper bound, and the pressure can be several powers of ten off, so any etching, onset or end of growth there is unsure. Such swings need the model's uniform layer, and may not be real.", "r²SCAN+rVV10": 300.0, "optB88-vdW": 275.0}, {"member": "Ru(dmpd)2", "note": "With shared crowding, 200 K. The model keeps such atoms on top, for another dose to remove, so a real film may be less pure, or that solid. In the model all sites are alike, and each fragment and top has the best place that was found, so on this face every site can act as the step's edge, and the terraces have no paths of their own. As the precursor lands, a ligand already lets go of much of its hold on the metal, so its binding includes that, and its first barriers aren't those of the whole molecule. Whether a search finds such a form is partly chance, and can make similar precursors' binding differ by over 2 eV. The precursor's carbon has no sink in the model's main runs, so any that stays shuts the face, and limits the growth by assumption. A lack of deposition by the precursor alone, or a window's upper end, is therefore no sign that it's stable. RuO2 or RuO3 leaves as fast as its vapour pressure in the model allows at 550 to 650 °C in rev-vdW-DF2; 600 to 650 °C in r²SCAN+rVV10; 525 to 650 °C in optB88-vdW; 400 to 600 °C in RPBE. That rate is an upper bound, and the pressure can be several powers of ten off, so any etching, onset or end of growth there is unsure.", "r²SCAN+rVV10": 325.0, "optB88-vdW": 325.0}, {"member": "Ru(tmm)(CO)3", "note": "The precursor's own deposition leaves 0 K of rev-vdW-DF2's window if its carbon can also become graphite with no barrier. The model keeps such atoms on top, for another dose to remove, so a real film may be less pure, or that solid. In the model all sites are alike, and each fragment and top has the best place that was found, so on this face every site can act as the step's edge, and the terraces have no paths of their own. As the precursor lands, a ligand already lets go of much of its hold on the metal, so its binding includes that, and its first barriers aren't those of the whole molecule. Whether a search finds such a form is partly chance, and can make similar precursors' binding differ by over 2 eV. The precursor's carbon has no sink in the model's main runs, so any that stays shuts the face, and limits the growth by assumption. A lack of deposition by the precursor alone, or a window's upper end, is therefore no sign that it's stable. RuO2 or RuO3 leaves as fast as its vapour pressure in the model allows at 550 to 650 °C in rev-vdW-DF2; 600 to 650 °C in r²SCAN+rVV10; 525 to 650 °C in optB88-vdW; 400 to 600 °C in RPBE. That rate is an upper bound, and the pressure can be several powers of ten off, so any etching, onset or end of growth there is unsure.", "r²SCAN+rVV10": 300.0, "optB88-vdW": 275.0}, {"member": "RuCp2", "note": "The model keeps such atoms on top, for another dose to remove, so a real film may be less pure, or that solid. In the model all sites are alike, and each fragment and top has the best place that was found, so on this face every site can act as the step's edge, and the terraces have no paths of their own. As the precursor lands, a ligand already lets go of much of its hold on the metal, so its binding includes that, and its first barriers aren't those of the whole molecule. Whether a search finds such a form is partly chance, and can make similar precursors' binding differ by over 2 eV. The precursor's carbon has no sink in the model's main runs, so any that stays shuts the face, and limits the growth by assumption. A lack of deposition by the precursor alone, or a window's upper end, is therefore no sign that it's stable. RuO2 or RuO3 leaves as fast as its vapour pressure in the model allows at 550 to 650 °C in rev-vdW-DF2; 600 to 650 °C in r²SCAN+rVV10; 525 to 650 °C in optB88-vdW; 400 to 600 °C in RPBE. That rate is an upper bound, and the pressure can be several powers of ten off, so any etching, onset or end of growth there is unsure.", "r²SCAN+rVV10": 225.0, "optB88-vdW": 250.0}]}]}